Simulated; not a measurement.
{"subject": "Diffusion of the Si interstitial along the coincidence interface of tetragonal MoSi2(110) with N-terminated wurtzite AlN(000-1)", "series": ["Interstitials diffusing along the coincidence interface of tetragonal MoSi2(110) with N-terminated wurtzite AlN(000-1), in which the moving element changes", "Diffusion of the Si interstitial along interfaces of MoSi2 (C11b), in which the liner or cap changes"], "method": "Plane-wave PAW r²SCAN, at a cutoff of 510 eV, with no spin–orbit coupling, zero-point energy, tunnelling or entropy. The periodic cell has 153 sites and one defect, 9.0 Å from its images. Its size is fixed, as are the atoms at its second interface, 15.7 Å away through the MoSi2 and 10.5 Å on the other side. The perfect crystal's cell has 81 sites, and meshes that are about as dense. The perfect crystal's lowest form was also relaxed in r²SCAN in a cell of 432 sites. That changes its lowest energy by -0.67 eV in r²SCAN, -0.54 eV in PBEsol and -0.50 eV in RPBE, and the segregation energies count from there. The perfect crystal's barriers are still the smaller cell's. A learned potential proposed the defect's forms and the hops between them, some of several atoms at once, from 4.5 Å into the MoSi2, where heights are negative, to 1.0 Å beyond the interface. An optimiser of ours then relaxed on r²SCAN's forces the forms that might be lowest, and the forms and saddles of the lowest routes, aiming at 0.03 eV/Å, on 6 k-points and with a Gaussian smearing of 0.25 eV. Those runs had no spin. Each relaxed hop was traced from end to end, in steps that move no atom by more than about 1 Å, so a short one may have no points but its ends and its top. No frequencies were calculated. Each energy is a single point on 30 k-points, with a search for lower electronic states, extrapolated from a smearing of 0.15 eV. There the program solves a few k-points and interpolates to the rest, and the search's trials take a coarser mesh. The other methods are such single points on r²SCAN's deciding structures, on 30 k-points, scaled to their own volume of MoSi2: PBEsol (480 eV, lengths × 0.9978) and RPBE (480 eV, lengths × 1.0101). Lengths, charges and moments are r²SCAN's. A route is a chain of hops that carries the defect on without end, at least partly along the named direction, and its migration barrier is its highest point over that defect's lowest form. Forms with Si on the other element's site, beside an extra atom of that, were sought too, and a barrier counts from one if it's lowest. Hops to them weren't sought systematically, though any that turned up count, and that atom wasn't followed away. The clean interface has the crystal's composition, and a strongly bound defect may mean that a real one doesn't. Each migration barrier counts from the lowest state in its own cell, so where the interface binds the mover it can have a higher one than the crystal and still carry more.", "known_errors": "In random cases without a gap, a second search, twice as hard and on another potential, changed the easiest direction's value by 0.03 eV on average (2% of the mean value), and by over 0.1 eV in 4 of 32, and the other direction's by 0.02 eV on average (1% of the mean value), and by over 0.1 eV in 3 of 32. In tests, mostly of metals' grain boundaries, a new search in a cell of about twice the area changed the easiest direction's value by 0.15 eV on average (8% of the mean value), and by over 0.1 eV in 7 of 12, and the other direction's by 0.13 eV on average (6% of the mean value), and by over 0.1 eV in 3 of 11. One ordered boundary or interface at 0 K isn't a real one, which is more disordered and has many routes. In MoSi2 and WSi2 a defect's energy can converge slowly with the cell's size. So a weak binding's sign may differ at a lower coverage. ", "lab_check": "This sort missed its lab check, of activation energies along wires' interfaces. Differences between liners or caps were off by 0.39 eV, or 128% of their measured size. Real liners and caps are often amorphous, and ours are crystals.", "clean_interface": {"method": "r²SCAN", "surface_cells_of_wire_and_partner": [4, 9], "angle_between_their_shortest_lattice_vectors_deg": 0.1, "wire_strain_percent": 0, "partner_principal_strains_percent": [-2.8, -3.1], "wire_thickness_A": 15.7, "partner_thickness_A": 10.5, "wire_atoms_in_a_full_layer": 12, "wire_atoms_added_at_the_interface": 9, "wires_outer_layers": [{"atoms": 9, "spacing_from_the_partners_first_layer_A": 1.87}], "pairs_across_the_interface": {"Mo-Al": {"shortest_A": 3.15, "within_3.3_A": {"pairs_per_nm2": 9.9, "mean_A": 3.2}}, "Mo-N": {"shortest_A": 2.15, "within_2.7_A": {"pairs_per_nm2": 4.2, "mean_A": 2.19}}, "Si-Al": {"shortest_A": 2.7, "within_2.78_A": {"pairs_per_nm2": 2.8, "mean_A": 2.71}}, "Si-N": {"shortest_A": 1.78, "within_2.18_A": {"pairs_per_nm2": 8.5, "mean_A": 1.81}}}, "work_of_parting_one_layer_within_the_wire_J_m2": 3.26, "found_by": "learned potentials' searches over translations and the number of the wire's formula units, with the lowest forms relaxed in r²SCAN. The orientation and termination were chosen, and the interface was kept sharp."}, "in_the_perfect_crystal": [{"defect": "the Si interstitial", "searched": {"PET-MAD": {"starts": 91, "forms": 2, "paths": 93}, "r²SCAN": {"forms": 1, "paths": 1, "further_tops_looked_at": 4}}, "forms": [{"form": "A", "atoms_between_sites": ["Si"], "Si_atom_farthest_off_a_site": {"neighbours_A": {"Si": [2.18, 2.18, 2.18, 2.18], "Mo": [2.52, 2.53, 2.53, 2.53]}, "next_atom_beyond_those_A": 3.62, "Voronoi_volume_A3": 10.6, "from_the_nearest_Si_site_A": 1.73}, "host_atoms_well_off_their_sites": 1, "over_the_lowest_form_eV": {"r²SCAN": 0.0}}], "main_hops": [{"hop": 1, "between_forms": ["A", "A"], "atoms_that_move_A": [["Si", 1.35], ["Si", 1.35]], "Si_at_the_top": {"neighbours_A": {"Si": [2.23, 2.23, 2.25, 2.33], "Mo": [2.41, 2.41, 2.52]}, "next_atom_beyond_those_A": 3.04, "Voronoi_volume_A3": 11.7}, "top_over_its_two_ends_eV": {"r²SCAN": [0.42, 0.42]}, "top_over_the_lowest_form_eV": {"r²SCAN": 0.42}}], "lowest_route_in_any_direction": {"hops_in_a_repeat": 1, "repeat_A": 3.2, "highest_hop": 1, "migration_barrier_eV": {"r²SCAN": 0.42, "PBEsol": 0.41, "RPBE": 0.38}}}], "at_the_interface": [{"defect": "the Si interstitial", "searched": {"PET-MAD": {"starts": 378, "forms": 47, "paths": 396}, "r²SCAN": {"forms": 5, "paths": 5, "further_tops_looked_at": 16}}, "forms": [{"form": "A", "atoms_between_sites": ["Si"], "Si_atom_farthest_off_a_site": {"height_A": -1.65, "neighbours_A": {"Si": [2.29, 2.29, 2.33, 2.33], "Mo": [2.65, 2.71]}, "next_atom_beyond_those_A": 3.09, "Voronoi_volume_A3": 14.8, "from_the_nearest_Si_site_A": 1.87, "Bader_charge_e": -0.53}, "host_atoms_well_off_their_sites": 1, "over_the_lowest_form_eV": {"r²SCAN": 0.0}}, {"form": "B", "atoms_between_sites": ["Si"], "Si_atom_farthest_off_a_site": {"height_A": -1.64, "neighbours_A": {"Si": [2.27, 2.34, 2.34, 2.36, 2.51], "Mo": [2.66, 2.86]}, "next_atom_beyond_those_A": 3.04, "Voronoi_volume_A3": 14.6, "from_the_nearest_Si_site_A": 1.79, "Bader_charge_e": -0.4}, "host_atoms_well_off_their_sites": 1, "over_the_lowest_form_eV": {"r²SCAN": 0.51}}, {"form": "C", "atoms_between_sites": ["Si"], "Si_atom_farthest_off_a_site": {"height_A": -1.58, "neighbours_A": {"Si": [2.23, 2.31, 2.35, 2.43, 2.56], "Mo": [2.75, 2.8]}, "next_atom_beyond_those_A": 3.05, "Voronoi_volume_A3": 14.6, "from_the_nearest_Si_site_A": 1.78}, "host_atoms_well_off_their_sites": 1, "over_the_lowest_form_eV": {"r²SCAN": 0.52}}, {"form": "D", "atoms_between_sites": ["Si"], "Si_atom_farthest_off_a_site": {"height_A": -1.6, "neighbours_A": {"Si": [2.23, 2.32, 2.34, 2.39, 2.57], "Mo": [2.76, 2.77]}, "next_atom_beyond_those_A": 3.06, "Voronoi_volume_A3": 14.5, "from_the_nearest_Si_site_A": 1.8}, "host_atoms_well_off_their_sites": 1, "over_the_lowest_form_eV": {"r²SCAN": 0.52}}, {"form": "E", "atoms_between_sites": ["Si"], "Si_atom_farthest_off_a_site": {"height_A": -1.62, "neighbours_A": {"Si": [2.27, 2.33, 2.35, 2.38, 2.52], "Mo": [2.63]}, "next_atom_beyond_those_A": 2.9, "Voronoi_volume_A3": 14.6, "from_the_nearest_Si_site_A": 1.76, "Bader_charge_e": -0.37}, "host_atoms_well_off_their_sites": 1, "over_the_lowest_form_eV": {"r²SCAN": 0.55}}], "main_hops": [{"hop": 1, "between_forms": ["E", "B"], "atoms_that_move_A": [["Si", 2.42], ["Si", 1.66], ["Si", 1.65]], "Si_at_the_top": {"height_A": -3.12, "neighbours_A": {"Si": [2.36, 2.41], "Mo": [2.36, 2.38, 2.46]}, "next_atom_beyond_those_A": 3.09, "Voronoi_volume_A3": 15.5, "Bader_charge_e": -0.12}, "top_over_its_two_ends_eV": {"r²SCAN": [0.78, 0.82]}, "top_over_the_lowest_form_eV": {"r²SCAN": 1.33}}, {"hop": 2, "between_forms": ["B", "D"], "atoms_that_move_A": [["Si", 2.5]], "Si_at_the_top": {"height_A": -1.51, "neighbours_A": {"Si": [2.2, 2.25, 2.33]}, "next_atom_beyond_those_A": 2.64, "Voronoi_volume_A3": 14.6, "Bader_charge_e": -0.95}, "top_over_its_two_ends_eV": {"r²SCAN": [0.95, 0.94]}, "top_over_the_lowest_form_eV": {"r²SCAN": 1.47}}, {"hop": 3, "between_forms": ["E", "D"], "atoms_that_move_A": [["Si", 2.08]], "Si_at_the_top": {"height_A": -1.52, "neighbours_A": {"Si": [2.21, 2.25, 2.33]}, "next_atom_beyond_those_A": 2.6, "Voronoi_volume_A3": 14.4, "Bader_charge_e": -0.98}, "top_over_its_two_ends_eV": {"r²SCAN": [0.97, 1.0]}, "top_over_the_lowest_form_eV": {"r²SCAN": 1.52}}], "lowest_route_along_[-111]": {"hops_in_a_repeat": 3, "repeat_A": {"[-111]": 4.5, "the normal to [-111]": 7.84}, "highest_hop": 3, "migration_barrier_eV": {"r²SCAN": 1.52, "PBEsol": 1.34, "RPBE": 1.34}}, "lowest_route_along_the_normal_to_[-111]": {"hops_in_a_repeat": 3, "repeat_A": {"[-111]": 4.5, "the normal to [-111]": 7.84}, "highest_hop": 3, "migration_barrier_eV": {"r²SCAN": 1.52, "PBEsol": 1.34, "RPBE": 1.34}}}], "result": {"in the perfect crystal": {"migration_barrier_eV": {"r²SCAN": 0.42, "PBEsol": 0.41, "RPBE": 0.38}}, "along [-111]": {"migration_barrier_eV": {"r²SCAN": 1.52, "PBEsol": 1.34, "RPBE": 1.34}}, "along the normal to [-111]": {"migration_barrier_eV": {"r²SCAN": 1.52, "PBEsol": 1.34, "RPBE": 1.34}}, "segregation_energy_eV_negative_if_bound": {"r²SCAN": -4.94, "PBEsol": -4.83, "RPBE": -4.61}, "easiest_top_over_the_lowest_state_in_the_perfect_crystal_eV": {"r²SCAN": -3.42, "PBEsol": -3.49, "RPBE": -3.28}, "easiest_direction_less_the_perfect_crystal_eV": {"r²SCAN": 1.1, "PBEsol": 0.92, "RPBE": 0.95}, "agreement": "The methods agree on the sign. In r²SCAN, PBEsol and RPBE the migration barrier is higher along the interface. They span 0.18 eV, or 16% of the largest.", "with_the_segregation_energy_counted": {"about": "That difference plus the segregation energy is the change in the activation energy of the flux that this defect carries, while it's dilute and in equilibrium with the perfect crystal. A strongly bound one soon fills its sites, and then gains less. Another defect may carry more.", "easiest_direction_less_the_perfect_crystal_eV": {"r²SCAN": -3.84, "PBEsol": -3.91, "RPBE": -3.66}, "agreement": "The methods agree on the sign. In r²SCAN, PBEsol and RPBE that flux has a lower activation energy along the interface. They span 0.25 eV, or 6% of the largest."}, "log10_rates": {"about": "The common logarithm of (kT/h) exp(−E/kT), per second, with that migration barrier as E. The prefactor is assumed, and entropies and correlation are left out, so it may be off by a few powers of ten. It's for a defect that is already there.", "at_100_C": {"easiest direction": {"r²SCAN": -7.6, "PBEsol": -5.2, "RPBE": -5.2, "spread": 2.4}, "perfect crystal": {"r²SCAN": 7.2, "PBEsol": 7.4, "RPBE": 7.8, "spread": 0.6}}, "at_400_C": {"easiest direction": {"r²SCAN": 1.8, "PBEsol": 3.1, "RPBE": 3.1, "spread": 1.3}, "perfect crystal": {"r²SCAN": 10.0, "PBEsol": 10.1, "RPBE": 10.3, "spread": 0.3}}}}, "structures": {"of": "the Si interstitial, at the interface, relaxed in r²SCAN", "cell_A": [[9.0347, 0.0, 0.0], [4.4959, 7.8367, 0.0], [1.1527, 0.6486, 26.192]], "interface_at_z_A": 13.1, "symbols": "Mo Mo Mo Mo N N N N N N N N N Al Al Al Al Al Al Al Al Al Si Si Si Si Si Si Si Si Mo Mo Mo Mo Mo Mo Mo Mo Mo Mo Mo Mo Mo Mo Mo Mo Mo Mo Mo Mo N N N N N N N N N Al Al Al Al Al Al Al Al Al N N N N N N N N N Al Al Al Al Al Al Al Al Al N N N N N N N N N Al Al Al Al Al Al Al Al Al Mo Mo Mo Si Si Si Si Si Si Si Si Si Si Si Si Si Si Si Si Si Si Si Si Si Si Si Si Si Si Si Si Si Si Si Si Si Si Si Si Si Si Si Si Si Si Si Si Si Si Si", "lowest_form_A": [[9.97, 1.0, 24.8], [5.44, 1.0, 24.95], [12.21, 4.9, 24.95], [7.68, 4.9, 24.84], [4.28, 1.22, 21.63], [5.8, 3.82, 21.65], [7.31, 6.45, 21.56], [7.33, 1.23, 21.64], [8.83, 3.82, 21.56], [10.3, 6.43, 21.68], [10.33, 1.21, 21.51], [11.82, 3.8, 21.62], [13.35, 6.43, 21.63], [4.3, 2.95, 22.34], [5.85, 5.56, 22.3], [7.25, 8.18, 22.23], [7.34, 3.0, 22.3], [8.76, 5.53, 22.29], [10.31, 8.2, 22.34], [10.3, 2.91, 22.22], [11.84, 5.55, 22.33], [13.35, 8.19, 22.27], [3.21, 2.31, 24.91], [9.95, 3.62, 24.79], [7.7, 2.29, 24.82], [5.39, 3.58, 24.9], [5.43, 6.22, 24.81], [12.15, 7.5, 24.74], [9.95, 6.22, 24.81], [7.7, 7.52, 24.8], [5.4, 6.22, 0.87], [9.93, 6.22, 0.9], [3.15, 2.3, 0.94], [7.67, 2.3, 0.87], [6.54, 4.26, 3.12], [11.06, 4.26, 3.13], [4.29, 0.34, 3.13], [8.8, 0.34, 3.12], [7.68, 2.29, 5.36], [3.15, 2.3, 5.38], [9.92, 6.21, 5.37], [5.39, 6.22, 5.36], [8.81, 0.34, 7.65], [4.29, 0.34, 7.56], [11.06, 4.25, 7.61], [6.54, 4.26, 7.59], [5.37, 6.17, 9.85], [9.78, 6.28, 9.82], [3.29, 2.21, 9.82], [7.7, 2.34, 9.86], [4.27, 2.94, 13.93], [5.82, 5.56, 13.99], [7.25, 8.19, 14.18], [7.3, 2.95, 14.02], [8.84, 5.58, 13.97], [10.35, 8.18, 14.21], [10.32, 2.94, 14.18], [11.84, 5.55, 14.18], [13.33, 8.19, 14.25], [4.3, 1.23, 14.68], [5.78, 3.81, 14.6], [7.33, 6.41, 14.66], [7.35, 1.23, 14.81], [8.83, 3.84, 14.69], [10.35, 6.4, 14.76], [1.25, 1.25, 14.84], [2.77, 3.83, 14.72], [4.28, 6.44, 14.75], [4.31, 1.22, 16.56], [5.8, 3.82, 16.5], [7.31, 6.42, 16.54], [7.31, 1.23, 16.65], [8.8, 3.84, 16.57], [10.31, 6.44, 16.62], [1.29, 1.22, 16.68], [2.81, 3.82, 16.6], [4.3, 6.43, 16.62], [4.31, 2.95, 17.22], [5.8, 5.55, 17.21], [7.31, 8.17, 17.2], [7.3, 2.98, 17.23], [8.81, 5.57, 17.24], [10.3, 8.18, 17.25], [10.32, 2.98, 17.22], [11.83, 5.56, 17.25], [13.31, 8.17, 17.26], [4.31, 2.95, 19.1], [5.8, 5.55, 19.09], [7.31, 8.17, 19.06], [7.3, 2.96, 19.1], [8.81, 5.57, 19.1], [10.3, 8.17, 19.13], [10.32, 2.97, 19.08], [11.82, 5.56, 19.13], [13.3, 8.17, 19.11], [4.3, 1.21, 19.75], [5.8, 3.82, 19.76], [7.3, 6.44, 19.71], [7.32, 1.22, 19.76], [8.82, 3.83, 19.71], [10.31, 6.43, 19.79], [1.3, 1.21, 19.66], [2.8, 3.82, 19.74], [4.3, 6.43, 19.76], [10.27, 2.79, 11.96], [8.81, 0.34, 12.07], [11.87, 5.74, 11.96], [7.66, 7.52, 0.86], [0.88, 0.98, 0.86], [12.19, 7.53, 0.8], [5.41, 0.99, 0.86], [5.42, 3.61, 0.86], [3.14, 4.91, 0.86], [9.93, 3.61, 0.86], [7.65, 4.9, 0.82], [8.8, 5.57, 3.1], [6.52, 6.86, 3.1], [4.28, 5.57, 3.09], [11.04, 6.86, 3.1], [6.56, 1.65, 3.1], [4.28, 2.95, 3.12], [2.03, 1.65, 3.12], [8.79, 2.95, 3.1], [9.94, 3.61, 5.34], [7.65, 4.9, 5.36], [5.42, 3.61, 5.36], [3.14, 4.9, 5.34], [12.19, 7.53, 5.35], [5.41, 0.99, 5.33], [7.67, 7.52, 5.33], [0.88, 0.98, 5.36], [2.03, 1.65, 7.6], [8.79, 2.95, 7.62], [6.6, 1.67, 7.54], [4.3, 2.94, 7.62], [4.28, 5.56, 7.61], [11.04, 6.86, 7.6], [8.78, 5.57, 7.62], [6.48, 6.84, 7.53], [7.55, 7.44, 9.61], [0.96, 1.0, 9.91], [10.02, 8.91, 9.62], [4.31, 0.3, 11.45], [5.47, 3.58, 9.98], [3.2, 4.78, 9.75], [9.86, 3.74, 9.75], [7.6, 4.92, 9.95], [10.82, 7.98, 12.51], [3.69, 3.31, 12.21], [2.28, 0.53, 12.48], [5.33, 5.91, 12.3], [9.45, 5.22, 12.25], [7.8, 2.6, 12.33], [3.08, 7.51, 9.91]], "top_of_the_easiest_route_A": [[9.97, 1.0, 24.8], [5.44, 1.0, 24.95], [12.21, 4.9, 24.95], [7.68, 4.9, 24.84], [4.28, 1.22, 21.63], [5.8, 3.82, 21.65], [7.31, 6.45, 21.56], [7.33, 1.23, 21.64], [8.83, 3.82, 21.56], [10.3, 6.43, 21.68], [10.33, 1.21, 21.51], [11.82, 3.8, 21.62], [13.35, 6.43, 21.63], [4.3, 2.95, 22.34], [5.85, 5.56, 22.3], [7.25, 8.18, 22.23], [7.34, 3.0, 22.3], [8.76, 5.53, 22.29], [10.31, 8.2, 22.34], [10.3, 2.91, 22.22], [11.84, 5.55, 22.33], [13.35, 8.19, 22.27], [3.21, 2.31, 24.91], [9.95, 3.62, 24.79], [7.7, 2.29, 24.82], [5.39, 3.58, 24.9], [5.43, 6.22, 24.81], [12.15, 7.5, 24.74], [9.95, 6.22, 24.81], [7.7, 7.52, 24.8], [5.4, 6.22, 0.87], [9.92, 6.22, 0.9], [3.14, 2.3, 0.94], [7.67, 2.3, 0.87], [6.53, 4.26, 3.12], [11.04, 4.26, 3.14], [4.28, 0.34, 3.15], [8.79, 0.34, 3.13], [7.65, 2.29, 5.38], [3.12, 2.3, 5.37], [9.91, 6.2, 5.38], [5.39, 6.22, 5.38], [8.78, 0.33, 7.64], [4.27, 0.32, 7.62], [11.03, 4.26, 7.62], [6.53, 4.26, 7.58], [5.36, 6.15, 9.86], [9.85, 6.25, 9.91], [3.13, 2.25, 9.8], [7.7, 2.32, 9.83], [4.27, 3.01, 14.04], [5.83, 5.56, 14.02], [7.33, 8.18, 13.98], [7.42, 2.95, 14.18], [8.88, 5.56, 13.96], [10.32, 8.23, 14.02], [10.38, 2.96, 14.17], [11.84, 5.6, 14.16], [13.36, 8.17, 14.22], [4.31, 1.26, 14.63], [5.85, 3.82, 14.66], [7.36, 6.43, 14.6], [7.37, 1.19, 14.78], [8.92, 3.85, 14.78], [10.35, 6.48, 14.68], [1.32, 1.23, 14.73], [2.79, 3.88, 14.77], [4.3, 6.44, 14.75], [4.33, 1.23, 16.52], [5.83, 3.83, 16.54], [7.34, 6.44, 16.5], [7.32, 1.22, 16.63], [8.85, 3.85, 16.62], [10.33, 6.47, 16.57], [1.33, 1.22, 16.61], [2.82, 3.85, 16.63], [4.32, 6.43, 16.62], [4.33, 2.96, 17.22], [5.83, 5.56, 17.21], [7.33, 8.18, 17.18], [7.33, 2.97, 17.23], [8.84, 5.59, 17.22], [10.31, 8.19, 17.24], [10.36, 2.96, 17.23], [11.83, 5.59, 17.25], [13.34, 8.18, 17.23], [4.32, 2.95, 19.09], [5.82, 5.56, 19.08], [7.33, 8.18, 19.05], [7.31, 2.96, 19.1], [8.83, 5.58, 19.09], [10.31, 8.18, 19.12], [10.34, 2.96, 19.08], [11.82, 5.58, 19.13], [13.32, 8.17, 19.09], [4.31, 1.22, 19.75], [5.81, 3.82, 19.76], [7.32, 6.44, 19.71], [7.33, 1.22, 19.76], [8.83, 3.83, 19.7], [10.32, 6.44, 19.79], [1.31, 1.21, 19.66], [2.81, 3.82, 19.74], [4.31, 6.44, 19.75], [10.37, 2.8, 11.93], [8.82, 0.34, 12.06], [11.88, 5.8, 11.96], [7.66, 7.52, 0.87], [0.88, 0.98, 0.86], [12.19, 7.53, 0.81], [5.41, 0.98, 0.87], [5.42, 3.61, 0.86], [3.13, 4.91, 0.87], [9.92, 3.61, 0.86], [7.65, 4.9, 0.83], [8.8, 5.57, 3.1], [6.51, 6.86, 3.12], [4.28, 5.57, 3.11], [11.03, 6.86, 3.11], [6.54, 1.65, 3.11], [4.26, 2.94, 3.13], [2.02, 1.64, 3.12], [8.77, 2.94, 3.11], [9.92, 3.6, 5.35], [7.65, 4.91, 5.34], [5.41, 3.61, 5.35], [3.12, 4.91, 5.35], [12.17, 7.52, 5.37], [5.39, 0.97, 5.38], [7.66, 7.52, 5.38], [0.87, 0.98, 5.37], [2.01, 1.62, 7.63], [8.76, 2.94, 7.6], [6.53, 1.63, 7.64], [4.23, 2.89, 7.52], [4.26, 5.58, 7.62], [11.01, 6.87, 7.63], [8.77, 5.59, 7.63], [6.5, 6.87, 7.67], [7.65, 7.47, 10.14], [0.91, 0.97, 9.88], [12.11, 7.53, 9.88], [5.36, 1.0, 9.99], [5.29, 3.61, 9.53], [3.15, 4.78, 9.8], [9.83, 3.71, 9.73], [7.62, 4.95, 9.86], [10.78, 8.25, 12.26], [3.78, 3.4, 12.31], [2.34, 0.46, 12.24], [5.32, 5.79, 12.32], [9.42, 5.15, 12.24], [7.97, 2.65, 12.49], [5.98, 3.17, 11.58]]}, "run_times": ["search for forms and paths on the learned potential PET-MAD (154 atoms): 4,458 s on 16 vCPUs (AMD EPYC).", "r²SCAN relaxations of forms, paths and saddles in the DFT code, 18 runs (82 to 154 atoms): 266 to 2,288 s each on 8 vCPUs (AMD EPYC, Intel Xeon).", "search for forms and paths on the learned potential PET-MAD, 8 runs (82 to 154 atoms): 2 to 2,254 s each on 8 vCPUs (AMD EPYC, Intel Xeon).", "r²SCAN single point, with a search for lower electronic states, in the DFT code, 9 runs (153 to 154 atoms): 36 to 66 s each on one H200.", "PBEsol stresses of the perfect crystal, for its lattice, in the DFT code (3 atoms): 20 s on 16 vCPUs (AMD EPYC).", "PBEsol single point, with a search for lower electronic states, in the DFT code, 4 runs (153 to 154 atoms): 18 to 22 s each on one H200.", "RPBE stresses of the perfect crystal, for its lattice, in the DFT code (3 atoms): 19 s on 16 vCPUs (AMD EPYC).", "RPBE single point, with a search for lower electronic states, in the DFT code, 4 runs (153 to 154 atoms): 19 to 23 s each on one H200.", "r²SCAN single point, with a search for lower electronic states, in the DFT code, 5 runs (81 to 82 atoms): 231 to 434 s each on 8 vCPUs (AMD EPYC, Intel Xeon).", "PBEsol single point, with a search for lower electronic states, in the DFT code, 5 runs (81 to 82 atoms): 78 to 184 s each on 8 vCPUs (AMD EPYC, Intel Xeon).", "RPBE single point, with a search for lower electronic states, in the DFT code, 5 runs (81 to 82 atoms): 99 to 190 s each on 8 vCPUs (AMD EPYC).", "r²SCAN relaxation (82 atoms): 74 s on 8 vCPUs (AMD EPYC).", "rev-vdW-DF2 stresses of the perfect crystal, for its lattice, in the DFT code (3 atoms): 36 s on 16 vCPUs (Intel Xeon).", "rev-vdW-DF2 single point, with a search for lower electronic states, in the DFT code, 2 runs (81 to 82 atoms): 112 to 113 s each on 8 vCPUs (AMD EPYC).", "r²SCAN relaxation (433 atoms): 16 s on one H100.", "r²SCAN single point, with a search for lower electronic states, in the DFT code, 2 runs (432 to 433 atoms): 57 to 69 s each on one H100.", "PBEsol single point, with a search for lower electronic states, in the DFT code, 2 runs (432 to 433 atoms): 20 to 35 s each on one H100.", "RPBE single point, with a search for lower electronic states, in the DFT code, 2 runs (432 to 433 atoms): 19 to 32 s each on one H100.", "rev-vdW-DF2 single point, with a search for lower electronic states, in the DFT code, 2 runs (432 to 433 atoms): 23 to 34 s each on one H100."]}